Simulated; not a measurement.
{"series": "Adsorption of the compounds MCl4 on fluorinated α-Al₂O₃(0001), with 15.3 bridging F per nm²", "what_changes": "the central atom M", "about": "These values are gathered from the members' own records, and the series may have further members that aren't given here. A pair of members is compared in the methods that have both. The methods disagree on it if two put it in opposite orders, each by more than any stated margin, and it's otherwise too close to tell if one is within that margin. Signs are counted likewise. A percentage is null where the mean size is within the margin. Agreement between methods doesn't show that they're right.", "quantities": [{"quantity": "adsorption energy, in eV", "methods_and_checks": ["Plane-wave PAW DFT, with one adsorbate in a periodic slab's cell. A learned potential proposed the poses, r²SCAN+rVV10 relaxed the best, and the other functionals took its lowest structure, which they relaxed again on metals and left as it was elsewhere, so another form may be lower in them. Each value is for the lowest structure found in which the adsorbate stays whole, counted from the clean slab and the free adsorbate, and is negative for binding. A member that reacted in every start, or in effect in its lowest structure, is missing. Reactions weren't searched for and no barrier was calculated, so a member with no remark on a lower product may be only metastable too. Members can also differ in their cell, as each one's coverage shows, and unlike surfaces in their slab's thickness and in how fully they're ended."], "members": [{"member": "SiCl4", "note": "0.7 per nm²; no bond to the surface; its class is unchecked against measurements", "r²SCAN+rVV10": -0.33, "rev-vdW-DF2": -0.28, "RPBE-D3": -0.34, "HSE06-D3": -0.45, "ωB97M-V": -0.36}, {"member": "TiCl4", "note": "0.7 per nm²; no bond to the surface; its class is unchecked against measurements", "r²SCAN+rVV10": -0.34, "rev-vdW-DF2": -0.29, "RPBE-D3": -0.37, "HSE06-D3": -0.51, "ωB97M-V": -0.37}, {"member": "GeCl4", "note": "0.7 per nm²; no bond to the surface; its class is unchecked against measurements", "r²SCAN+rVV10": -0.34, "rev-vdW-DF2": -0.29, "RPBE-D3": -0.35, "HSE06-D3": -0.47, "ωB97M-V": -0.37}, {"member": "ZrCl4", "note": "0.7 per nm²; no bond to the surface; its class is unchecked against measurements", "r²SCAN+rVV10": -0.36, "rev-vdW-DF2": -0.3, "RPBE-D3": -0.39, "HSE06-D3": -0.55, "ωB97M-V": -0.39}, {"member": "SnCl4", "note": "0.7 per nm²; no bond to the surface; its class is unchecked against measurements", "r²SCAN+rVV10": -0.36, "rev-vdW-DF2": -0.3, "RPBE-D3": -0.36, "HSE06-D3": -0.51, "ωB97M-V": -0.39}, {"member": "HfCl4", "note": "0.7 per nm²; no bond to the surface; its class is unchecked against measurements", "r²SCAN+rVV10": -0.36, "rev-vdW-DF2": -0.3, "RPBE-D3": -0.39, "HSE06-D3": -0.54, "ωB97M-V": -0.39}], "agreement": {"margin": 0.05, "all methods": {"on_each_member's_sign": {"agree": 6, "disagree": 0}, "on_each_pair's_order": {"agree": 0, "disagree": 0, "too_close_to_tell": 15}}, "rev-vdW-DF2 against r²SCAN+rVV10": {"on_each_member's_sign": {"agree": 6, "disagree": 0}, "on_each_pair's_order": {"agree": 0, "disagree": 0, "too_close_to_tell": 15}, "mean_difference": 0.055, "mean_absolute_difference_as_percent_of_the_mean_size": 15.8, "mean_absolute_difference_in_changes_between_members_as_percent_of_their_mean_size": null}, "RPBE-D3 against r²SCAN+rVV10": {"on_each_member's_sign": {"agree": 6, "disagree": 0}, "on_each_pair's_order": {"agree": 0, "disagree": 0, "too_close_to_tell": 15}, "mean_difference": -0.0183, "mean_absolute_difference_as_percent_of_the_mean_size": 5.3, "mean_absolute_difference_in_changes_between_members_as_percent_of_their_mean_size": null}, "HSE06-D3 against r²SCAN+rVV10": {"on_each_member's_sign": {"agree": 6, "disagree": 0}, "on_each_pair's_order": {"agree": 0, "disagree": 0, "too_close_to_tell": 15}, "mean_difference": -0.157, "mean_absolute_difference_as_percent_of_the_mean_size": 45.0, "mean_absolute_difference_in_changes_between_members_as_percent_of_their_mean_size": null}, "ωB97M-V against r²SCAN+rVV10": {"on_each_member's_sign": {"agree": 6, "disagree": 0}, "on_each_pair's_order": {"agree": 0, "disagree": 0, "too_close_to_tell": 15}, "mean_difference": -0.03, "mean_absolute_difference_as_percent_of_the_mean_size": 8.6, "mean_absolute_difference_in_changes_between_members_as_percent_of_their_mean_size": null}}}]}